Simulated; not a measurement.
{"series": "Wet etching of Si(OH)₂F–OSi(OH)₃ by F⁻", "what_changes": "the number of explicit waters", "about": "These values are gathered from the members' own records, and the series may have further members that aren't given here. A pair of members is compared in the methods that have both. The methods disagree on it if two put it in opposite orders, each by more than any stated margin, and it's otherwise too close to tell if one is within that margin. Signs are counted likewise. A percentage is null where the mean size is within the margin. Agreement between methods doesn't show that they're right.", "quantities": [{"quantity": "the free-energy barrier at 25 °C, in kJ/mol, as the largest rise from the separate reactants, their complex or an intermediate", "methods_and_checks": ["Each cluster is a free molecule, whose name gives the bond that breaks after a dash, or as atoms 1 and 2 of its SMILES, and one step's rate isn't a film's etch rate. The functionals' values are def2-TZVPD single points by PySCF 2.15.1, in SMD water unless another continuum is named, on B3LYP-D4's structures, which a learned potential proposed, and with B3LYP-D4's vibrations. Any CCSD(T) is Psi4 1.11's DLPNO, with MP2's correction to the basis limit and ωB97M-V's solvation. The separate reactants are the cluster alone, and the etchant with its waters, each at 1 mol/L but for water, which is pure. Every method's barrier is along the path whose top is the lowest found by ωB97M-V, though it may start from a minimum beside that path, and every method's highest free energy is on that same path, which needn't be the lowest by the other methods. These calculations missed their check against measurements. ωB97M-V's barriers are 13 kJ/mol (17%) off on average for molecules in water, and order 49 of 53 clearly different pairs rightly, but its differences are about as far off as the measured ones are large. Against films' etch rates it's 27 kJ/mol (30%) off for Si, Ge and their compounds, and 44 (54%) too low for metals' oxides. It orders only 24 of 35 clear pairs of films rightly, and wrongly makes nitride faster than silica in dilute HF, and Ge slower than Si in H₂O₂.", {"for": ["no further water molecules", "1 further water molecule"], "about": "The continuum alone hydrates a small ion too weakly, so with few waters the separate reactants lie too high, by tens of kJ/mol where there are none, and the levels above them are too low. The barrier can still be much higher, with so little water to carry a proton or hydrate the group that leaves."}], "members": [{"member": "no further water molecules", "note": "Associative.", "ωB97M-V": 67.9, "PBE0-D3(BJ)": 64.8, "r²SCAN-D4": 64.5, "LC-ωPBE-D3(BJ)": 72.2, "CCSD(T)": 66.1, "ωB97M-V in C-PCM": 67.4}, {"member": "1 further water molecule", "note": "Associative.", "ωB97M-V": 66.8, "PBE0-D3(BJ)": 65.4, "r²SCAN-D4": 61.8, "LC-ωPBE-D3(BJ)": 69.8, "CCSD(T)": 65.6, "ωB97M-V in C-PCM": 66.5}, {"member": "2 further water molecules", "note": "Associative.", "ωB97M-V": 63.0, "PBE0-D3(BJ)": 64.6, "r²SCAN-D4": 60.1, "LC-ωPBE-D3(BJ)": 65.2, "CCSD(T)": 61.6, "ωB97M-V in C-PCM": 61.4}, {"member": "3 further water molecules", "note": "Associative.", "ωB97M-V": 65.4, "PBE0-D3(BJ)": 67.9, "r²SCAN-D4": 61.0, "LC-ωPBE-D3(BJ)": 67.1, "CCSD(T)": 65.5, "ωB97M-V in C-PCM": 60.6}, {"member": "4 further water molecules", "note": "Associative.", "ωB97M-V": 64.1, "PBE0-D3(BJ)": 65.7, "r²SCAN-D4": 59.3, "LC-ωPBE-D3(BJ)": 75.3, "ωB97M-V in C-PCM": 60.3}, {"member": "6 further water molecules", "note": "Associative.", "ωB97M-V": 60.2, "PBE0-D3(BJ)": 64.6, "r²SCAN-D4": 57.7, "LC-ωPBE-D3(BJ)": 70.7, "ωB97M-V in C-PCM": 59.3}], "agreement": {"margin": 4.0, "all methods": {"on_each_member's_sign": {"agree": 6, "disagree": 0}, "on_each_pair's_order": {"agree": 0, "disagree": 1, "too_close_to_tell": 14}}, "PBE0-D3(BJ) against ωB97M-V": {"on_each_member's_sign": {"agree": 6, "disagree": 0}, "on_each_pair's_order": {"agree": 0, "disagree": 0, "too_close_to_tell": 15}, "mean_difference": 0.933, "mean_absolute_difference_as_percent_of_the_mean_size": 3.8, "mean_absolute_difference_in_changes_between_members_as_percent_of_their_mean_size": null}, "r²SCAN-D4 against ωB97M-V": {"on_each_member's_sign": {"agree": 6, "disagree": 0}, "on_each_pair's_order": {"agree": 3, "disagree": 0, "too_close_to_tell": 12}, "mean_difference": -3.83, "mean_absolute_difference_as_percent_of_the_mean_size": 5.9, "mean_absolute_difference_in_changes_between_members_as_percent_of_their_mean_size": null}, "LC-ωPBE-D3(BJ) against ωB97M-V": {"on_each_member's_sign": {"agree": 6, "disagree": 0}, "on_each_pair's_order": {"agree": 1, "disagree": 0, "too_close_to_tell": 14}, "mean_difference": 5.48, "mean_absolute_difference_as_percent_of_the_mean_size": 8.5, "mean_absolute_difference_in_changes_between_members_as_percent_of_their_mean_size": null}, "ωB97M-V in C-PCM against ωB97M-V": {"on_each_member's_sign": {"agree": 6, "disagree": 0}, "on_each_pair's_order": {"agree": 3, "disagree": 0, "too_close_to_tell": 12}, "mean_difference": -1.98, "mean_absolute_difference_as_percent_of_the_mean_size": 3.1, "mean_absolute_difference_in_changes_between_members_as_percent_of_their_mean_size": null}, "CCSD(T) against ωB97M-V": {"on_each_member's_sign": {"agree": 4, "disagree": 0}, "on_each_pair's_order": {"agree": 1, "disagree": 0, "too_close_to_tell": 5}, "mean_difference": -1.08, "mean_absolute_difference_as_percent_of_the_mean_size": 1.7, "mean_absolute_difference_in_changes_between_members_as_percent_of_their_mean_size": null}}}, {"quantity": "the path's highest free energy above the separate reactants at 25 °C, in kJ/mol", "methods_and_checks": ["Each cluster is a free molecule, whose name gives the bond that breaks after a dash, or as atoms 1 and 2 of its SMILES, and one step's rate isn't a film's etch rate. The functionals' values are def2-TZVPD single points by PySCF 2.15.1, in SMD water unless another continuum is named, on B3LYP-D4's structures, which a learned potential proposed, and with B3LYP-D4's vibrations. Any CCSD(T) is Psi4 1.11's DLPNO, with MP2's correction to the basis limit and ωB97M-V's solvation. The separate reactants are the cluster alone, and the etchant with its waters, each at 1 mol/L but for water, which is pure. Every method's barrier is along the path whose top is the lowest found by ωB97M-V, though it may start from a minimum beside that path, and every method's highest free energy is on that same path, which needn't be the lowest by the other methods. These calculations missed their check against measurements. ωB97M-V's barriers are 13 kJ/mol (17%) off on average for molecules in water, and order 49 of 53 clearly different pairs rightly, but its differences are about as far off as the measured ones are large. Against films' etch rates it's 27 kJ/mol (30%) off for Si, Ge and their compounds, and 44 (54%) too low for metals' oxides. It orders only 24 of 35 clear pairs of films rightly, and wrongly makes nitride faster than silica in dilute HF, and Ge slower than Si in H₂O₂.", {"for": ["no further water molecules", "1 further water molecule"], "about": "The continuum alone hydrates a small ion too weakly, so with few waters the separate reactants lie too high, by tens of kJ/mol where there are none, and the levels above them are too low. The barrier can still be much higher, with so little water to carry a proton or hydrate the group that leaves."}], "members": [{"member": "no further water molecules", "ωB97M-V": -13.9, "PBE0-D3(BJ)": -13.1, "r²SCAN-D4": -24.0, "LC-ωPBE-D3(BJ)": -1.4, "CCSD(T)": -18.2, "ωB97M-V in C-PCM": -9.8}, {"member": "1 further water molecule", "ωB97M-V": 18.4, "PBE0-D3(BJ)": 20.9, "r²SCAN-D4": 9.7, "LC-ωPBE-D3(BJ)": 30.7, "CCSD(T)": 17.6, "ωB97M-V in C-PCM": 17.7}, {"member": "2 further water molecules", "ωB97M-V": 36.0, "PBE0-D3(BJ)": 36.1, "r²SCAN-D4": 27.0, "LC-ωPBE-D3(BJ)": 47.9, "CCSD(T)": 36.4, "ωB97M-V in C-PCM": 29.6}, {"member": "3 further water molecules", "ωB97M-V": 52.2, "PBE0-D3(BJ)": 51.1, "r²SCAN-D4": 40.2, "LC-ωPBE-D3(BJ)": 62.9, "CCSD(T)": 56.1, "ωB97M-V in C-PCM": 43.7}, {"member": "4 further water molecules", "ωB97M-V": 64.1, "PBE0-D3(BJ)": 60.3, "r²SCAN-D4": 49.4, "LC-ωPBE-D3(BJ)": 75.3, "ωB97M-V in C-PCM": 52.3}, {"member": "6 further water molecules", "ωB97M-V": 58.5, "PBE0-D3(BJ)": 53.1, "r²SCAN-D4": 44.7, "LC-ωPBE-D3(BJ)": 70.7, "ωB97M-V in C-PCM": 43.7}], "agreement": {"margin": 4.0, "all methods": {"on_each_member's_sign": {"agree": 5, "disagree": 0, "too_close_to_tell": 1}, "on_each_pair's_order": {"agree": 14, "disagree": 0, "too_close_to_tell": 1}}, "PBE0-D3(BJ) against ωB97M-V": {"on_each_member's_sign": {"agree": 6, "disagree": 0}, "on_each_pair's_order": {"agree": 14, "disagree": 0, "too_close_to_tell": 1}, "mean_difference": -1.15, "mean_absolute_difference_as_percent_of_the_mean_size": 5.6, "mean_absolute_difference_in_changes_between_members_as_percent_of_their_mean_size": 10.4}, "r²SCAN-D4 against ωB97M-V": {"on_each_member's_sign": {"agree": 6, "disagree": 0}, "on_each_pair's_order": {"agree": 15, "disagree": 0}, "mean_difference": -11.4, "mean_absolute_difference_as_percent_of_the_mean_size": 28.1, "mean_absolute_difference_in_changes_between_members_as_percent_of_their_mean_size": 8.8}, "LC-ωPBE-D3(BJ) against ωB97M-V": {"on_each_member's_sign": {"agree": 5, "disagree": 0, "too_close_to_tell": 1}, "on_each_pair's_order": {"agree": 15, "disagree": 0}, "mean_difference": 11.8, "mean_absolute_difference_as_percent_of_the_mean_size": 29.1, "mean_absolute_difference_in_changes_between_members_as_percent_of_their_mean_size": 2.4}, "ωB97M-V in C-PCM against ωB97M-V": {"on_each_member's_sign": {"agree": 6, "disagree": 0}, "on_each_pair's_order": {"agree": 14, "disagree": 0, "too_close_to_tell": 1}, "mean_difference": -6.35, "mean_absolute_difference_as_percent_of_the_mean_size": 19.0, "mean_absolute_difference_in_changes_between_members_as_percent_of_their_mean_size": 24.7}, "CCSD(T) against ωB97M-V": {"on_each_member's_sign": {"agree": 4, "disagree": 0}, "on_each_pair's_order": {"agree": 6, "disagree": 0}, "mean_difference": -0.2, "mean_absolute_difference_as_percent_of_the_mean_size": 7.8, "mean_absolute_difference_in_changes_between_members_as_percent_of_their_mean_size": 11.9}}}]}